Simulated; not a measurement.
{"series": "Adsorption of the chlorosilanes on fluorinated α-Al₂O₃(0001), with 15.3 bridging F per nm², beyond DFT", "what_changes": "the number of Cl", "about": "These values are gathered from the members' own records, and the series may have further members that aren't given here. A pair of members is compared in the methods that have both. The methods disagree on it if two put it in opposite orders, each by more than any stated margin, and it's otherwise too close to tell if one is within that margin. Signs are counted likewise. A percentage is null where the mean size is within the margin. Agreement between methods doesn't show that they're right.", "quantities": [{"quantity": "adsorption energy, in eV", "methods_and_checks": ["Plane-wave PAW DFT, with one adsorbate in a periodic slab's cell. A learned potential proposed the poses, r²SCAN+rVV10 relaxed the best, and the other functionals took its lowest structure, which they relaxed again on metals and left as it was elsewhere, so another form may be lower in them. Each value is for the lowest structure found in which the adsorbate stays whole, counted from the clean slab and the free adsorbate, and is negative for binding. A member that reacted in every start, or in effect in its lowest structure, is missing. Reactions weren't searched for and no barrier was calculated, so a member with no remark on a lower product may be only metastable too. Members can also differ in their cell, as each one's coverage shows, and unlike surfaces in their slab's thickness and in how fully they're ended. The methods beyond DFT are single points on r²SCAN+rVV10's structures. The RPA takes the whole slab and PBEsol's orbitals, and rSE adds renormalised single excitations. A CCSD(T)-corrected value is RPA+rSE's on the slab, or failing that r²SCAN+rVV10's, plus CCSD(T)'s difference from it on a capped cluster."], "members": [{"member": "SiH4", "note": "0.7 per nm²; no bond to the surface; in r²SCAN+rVV10 its class is unchecked against measurements; in RPA+rSE its class is unchecked against measurements", "RPA+rSE": -0.14, "RPA": -0.1, "r²SCAN+rVV10": -0.16, "rev-vdW-DF2": -0.16, "RPBE-D3": -0.19, "HSE06-D3": -0.23, "ωB97M-V": -0.18}, {"member": "SiH2Cl2", "note": "0.7 per nm²; no bond to the surface; in r²SCAN+rVV10 its class is unchecked against measurements; in RPA+rSE its class is unchecked against measurements", "RPA+rSE": -0.23, "RPA": -0.18, "r²SCAN+rVV10": -0.27, "rev-vdW-DF2": -0.24, "RPBE-D3": -0.28, "HSE06-D3": -0.38, "ωB97M-V": -0.3}, {"member": "SiCl4", "note": "0.7 per nm²; no bond to the surface; in r²SCAN+rVV10 its class is unchecked against measurements; in RPA+rSE its class is unchecked against measurements", "RPA+rSE": -0.27, "RPA": -0.22, "r²SCAN+rVV10": -0.33, "rev-vdW-DF2": -0.28, "RPBE-D3": -0.34, "HSE06-D3": -0.45, "ωB97M-V": -0.36}], "agreement": {"margin": 0.05, "all methods": {"on_each_member's_sign": {"agree": 3, "disagree": 0}, "on_each_pair's_order": {"agree": 2, "disagree": 0, "too_close_to_tell": 1}}, "RPA against RPA+rSE": {"on_each_member's_sign": {"agree": 3, "disagree": 0}, "on_each_pair's_order": {"agree": 2, "disagree": 0, "too_close_to_tell": 1}, "mean_difference": 0.0467, "mean_absolute_difference_as_percent_of_the_mean_size": 21.9, "mean_absolute_difference_in_changes_between_members_as_percent_of_their_mean_size": 7.7}, "r²SCAN+rVV10 against RPA+rSE": {"on_each_member's_sign": {"agree": 3, "disagree": 0}, "on_each_pair's_order": {"agree": 2, "disagree": 0, "too_close_to_tell": 1}, "mean_difference": -0.04, "mean_absolute_difference_as_percent_of_the_mean_size": 18.8, "mean_absolute_difference_in_changes_between_members_as_percent_of_their_mean_size": 30.8}, "rev-vdW-DF2 against RPA+rSE": {"on_each_member's_sign": {"agree": 3, "disagree": 0}, "on_each_pair's_order": {"agree": 2, "disagree": 0, "too_close_to_tell": 1}, "mean_difference": -0.0133, "mean_absolute_difference_as_percent_of_the_mean_size": 6.2, "mean_absolute_difference_in_changes_between_members_as_percent_of_their_mean_size": 7.7}, "RPBE-D3 against RPA+rSE": {"on_each_member's_sign": {"agree": 3, "disagree": 0}, "on_each_pair's_order": {"agree": 2, "disagree": 0, "too_close_to_tell": 1}, "mean_difference": -0.0567, "mean_absolute_difference_as_percent_of_the_mean_size": 26.6, "mean_absolute_difference_in_changes_between_members_as_percent_of_their_mean_size": 15.4}, "HSE06-D3 against RPA+rSE": {"on_each_member's_sign": {"agree": 3, "disagree": 0}, "on_each_pair's_order": {"agree": 2, "disagree": 0, "too_close_to_tell": 1}, "mean_difference": -0.14, "mean_absolute_difference_as_percent_of_the_mean_size": 65.6, "mean_absolute_difference_in_changes_between_members_as_percent_of_their_mean_size": 69.2}, "ωB97M-V against RPA+rSE": {"on_each_member's_sign": {"agree": 3, "disagree": 0}, "on_each_pair's_order": {"agree": 2, "disagree": 0, "too_close_to_tell": 1}, "mean_difference": -0.0667, "mean_absolute_difference_as_percent_of_the_mean_size": 31.2, "mean_absolute_difference_in_changes_between_members_as_percent_of_their_mean_size": 38.5}}}]}